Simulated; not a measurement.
{"material": "C2/m AlNbO₄(001) on P6₃/mmc LaSeF(10-10)", "family": "junctions of semiconductors and insulators", "design": {"substrate": "LaSeF", "film": "AlNbO4", "fit": 1}, "method": "One abrupt interface between two stoichiometric slabs in vacuum, at 0 K, with the film strained to the substrate. Indices are on the axes of each space group's standard setting. Each crystal was relaxed beforehand in r²SCAN+rVV10 in VASP. The learned potential PET-MAD ranked its faces and endings, and with D3 chose the arrangement, and but for magnetic metals and some other magnets set the film's thinning and inner displacements and each slab's far face, which DFT holds as they are. r²SCAN+rVV10 in our DFT code (PAW, 480 eV, dipole correction) relaxed up to 6 Å on each side of the interface, and the same atoms of each slab alone, for up to three pairs of endings. The values are those of the pair with the highest work of separation less the cost of its two cuts, which is the potential's less what the bare slabs gain in DFT. Band edges are those of the unstrained bulk crystals in HSE06, plus any spin–orbit shift from r²SCAN in VASP, lined up by the atoms' potentials in each slab's middle, and followed to the interface along any field there.", "check_against_measurements": {"summary": "The valence offsets were compared with published measurements on 103 pairs, whatever face was measured, and the conduction offsets on 40, many of them derived from measured gaps. They were 0.91 and 0.93 eV off (root mean square). Half of the valence offsets were within 0.38 eV, but 19 missed by over 1 eV, and the worst by 3.9 eV. Sorted afterwards, those with a face that is said to be made neutral by a partly filled plane, or with a warning of a field, did no better than predicting no change, and those with a gap of over 6 eV were about 1.2 eV off. The work and the dipole are unchecked. About a fifth of the library was added after this comparison: most of its magnets, ordered alloys and semimetals, every crystal of over 24 atoms, and those with Pr, Nd or a noble gas.", "properties": {"valence offset": {"bar": "missed, with a mean error in a change of 0.92 eV, against a bar of 0.35 and 1.76 for predicting no change", "least_change_taken_as_resolved": "0.95 eV"}, "conduction offset": {"bar": "missed, with a mean error in a change of 0.70 eV, against a bar of 0.35 and 1.42 for predicting no change", "least_change_taken_as_resolved": "0.95 eV"}}}, "known_limit": "Our DFT code often warns that a k-mesh, which is shifted off Γ, lacks the crystal's symmetry. For 107 bulk crystals with that warning, the HSE06 gaps were within 0.1 eV of VASP's. Its effect on the slabs is untested.", "warnings": ["Nothing tests how far the two crystals would react in time, or whether this interface could be grown. Other faces, endings or oxygen contents can give very different values."], "substrate": {"formula": "LaSeF", "space_group": "P6_3/mmc", "lattice_lengths_A": [4.205, 4.205, 8.193], "face": "(10-10)", "cells_in_the_ending": 1, "outer_planes_before_relaxing": "F, La at 1.2 Å, Se₂ at 2.4 Å", "on_the_relaxed_bare_face": "each element's outermost atom lies at a depth of 0.0 Å for F, 1.2 Å for La and 2.4 Å for Se", "hse06_gap_eV": 2.45, "r2scan_rvv10_gap_without_spin_orbit_coupling_eV": 2.08, "spin_orbit_coupling_included": true, "bare_ionisation_energy_eV": 5.4, "bare_electron_affinity_eV": 2.96}, "film": {"formula": "AlNbO4", "space_group": "C2/m", "lattice_lengths_A": [12.107, 3.755, 6.469], "face": "(001)", "cells_in_the_ending": 1, "outer_planes_before_relaxing": "AlO₂, NbO at 0.5 Å, O at 2.1 Å, O at 2.4 Å", "on_the_relaxed_bare_face": "each element's outermost atom lies at a depth of 0.0 Å for O, 0.5 Å for Al and 0.7 Å for Nb", "note": "The lattice lengths are the unstrained crystal's, and the bare levels the strained film's.", "hse06_gap_eV": 5.12, "r2scan_rvv10_gap_without_spin_orbit_coupling_eV": 4.04, "spin_orbit_coupling_included": true, "bare_ionisation_energy_eV": 8.65, "bare_electron_affinity_eV": 3.53}, "fit": "3 cells of AlNbO₄(001) on 2 of LaSeF(10-10), with [130] along [0001], in 68.9 Å² and 168 atoms; the film is strained by +4.5% and −3.3% in the plane and +0.2% along its normal", "values": {"valence_offset_eV": -3.04, "conduction_offset_eV": -0.37, "work_of_separation_J_per_m2": 0.55, "shortest_distance_across_A": 1.81, "interface_dipole_eV": 0.21, "alignment": "staggered (type II), with the lower conduction edge in AlNbO₄ and the higher valence edge in LaSeF"}, "standard_errors": {}, "definitions": {"valence_offset_eV": "The film's valence edge less the substrate's.", "conduction_offset_eV": "The film's conduction edge less the substrate's.", "work_of_separation_J_per_m2": "The energy to part the interface into two relaxed slabs, with the film still strained.", "shortest_distance_across_A": "The shortest distance between an atom of the substrate and one of the film.", "interface_dipole_eV": "How far joining raises the film's levels against the substrate's, from where a common vacuum level puts them."}, "search": ["the learned potential PET-MAD, with D3's dispersion, relaxed 32 placings, and has a work of separation of 0.58 J/m² for this one", "LaSeF ends, before relaxing and in one cell of its face, in F, La at 1.2 Å, Se₂ at 2.4 Å", "AlNbO₄ ends, before relaxing and in one cell of its face, in AlO₂, NbO at 0.5 Å, O at 2.1 Å, O at 2.4 Å"], "other_endings": [], "bonding": "shortest distance across 1.81 Å (Al–F, the film's atom first); contacts within 1.17 times their covalent radii and 0.7 Å of both atoms' shortest: Al–F 1.5 per nm² at 1.81 Å, O–La 2.9 per nm² at 2.71–2.74 Å", "structure": {"cell_A": [[0.0, 8.193, 0.0], [-8.411, 0.0, 0.0], [0.0, 0.0, 51.2]], "symbols": "F La Se Se La F La F Se Se La F La F Se Se La F La F Se Se La F La F Se Se La F F La Se Se La F La F Se Se La F La F Se Se La F La F Se Se La F La F Se Se La F O O Al O Nb O O Nb O Al O O O O Al O Nb O O Nb O Al O O O O Al O Nb O O Nb O Al O O O O Al O Nb O O Nb O Al O O O O Al O Nb O O Nb O Al O O O O Al O Nb O O Nb O Al O O O O Al O Nb O O Nb O Al O O O O Al O Nb O O Nb O Al O O O O Al O Nb O O Nb O Al O O", "substrate_atoms": 60, "positions_from_the_learned_potential_A": [[-8.41, 2.05, 6.73], [-2.1, 2.05, 7.94], [-8.41, 8.16, 9.09], [-8.41, 4.13, 9.09], [-2.1, 6.14, 10.29], [-2.1, 2.05, 10.3], [-4.2, 2.05, 11.5], [-4.2, 6.14, 11.53], [-2.11, 8.19, 12.73], [-2.11, 4.1, 12.73], [-0.0, 6.14, 13.94], [-0.0, 2.05, 13.94], [-2.1, 2.05, 15.16], [-2.1, 6.14, 15.16], [-0.0, 0.0, 16.37], [-0.0, 4.1, 16.37], [-2.1, 6.14, 17.58], [-2.1, 2.05, 17.58], [-4.21, 2.05, 18.8], [-4.21, 6.14, 18.8], [-2.1, 0.0, 20.0], [-2.11, 4.09, 20.0], [-0.01, 6.15, 21.24], [-0.0, 2.08, 21.21], [-2.1, 2.02, 22.47], [-2.11, 6.11, 22.43], [-4.21, 0.01, 23.62], [-4.22, 4.02, 23.63], [-2.17, 6.09, 24.85], [-4.24, 6.08, 25.91], [-4.21, 2.05, 6.73], [-6.31, 2.05, 7.94], [-4.2, 8.16, 9.09], [-4.2, 4.13, 9.09], [-6.31, 6.14, 10.29], [-6.31, 2.05, 10.3], [-8.41, 2.05, 11.5], [-8.41, 6.14, 11.53], [-6.31, 8.19, 12.73], [-6.31, 4.1, 12.73], [-4.21, 6.14, 13.94], [-4.21, 2.05, 13.94], [-6.31, 2.05, 15.16], [-6.31, 6.14, 15.16], [-4.21, 0.0, 16.37], [-4.21, 4.1, 16.37], [-6.31, 6.14, 17.58], [-6.31, 2.05, 17.58], [-8.41, 2.05, 18.8], [-8.41, 6.14, 18.8], [-6.32, 0.0, 19.99], [-6.31, 4.09, 19.99], [-4.2, 6.14, 21.23], [-4.2, 2.03, 21.2], [-6.31, 2.02, 22.47], [-6.31, 6.13, 22.4], [-0.01, 0.05, 23.6], [-8.41, 4.07, 23.7], [-6.31, 6.07, 24.8], [-0.02, 6.43, 25.99], [-7.36, 7.97, 44.47], [-7.52, 5.1, 44.28], [-0.21, 6.74, 44.03], [-1.56, 5.39, 44.11], [-6.1, 0.95, 43.76], [-0.14, 6.86, 42.25], [-6.21, 0.85, 41.98], [-0.25, 6.76, 40.47], [-7.56, 5.06, 40.28], [-6.08, 0.99, 40.13], [-1.67, 5.29, 39.9], [-7.36, 7.93, 39.86], [-0.32, 6.64, 38.19], [-6.02, 1.05, 38.16], [-1.61, 5.37, 37.94], [-5.73, 6.74, 37.76], [-7.43, 7.79, 37.55], [-1.5, 5.51, 36.12], [-7.55, 7.7, 35.76], [-1.61, 5.42, 34.33], [-6.12, 1.0, 34.12], [-7.45, 7.84, 33.94], [-5.84, 6.69, 33.72], [-0.31, 6.57, 33.69], [-1.69, 5.29, 31.98], [-7.41, 7.92, 31.99], [-5.81, 6.78, 31.79], [-7.11, 5.42, 31.61], [-0.39, 6.44, 31.34], [-5.83, 7.1, 29.99], [-0.48, 6.25, 29.53], [-5.46, 6.89, 28.25], [-7.51, 7.87, 27.84], [-0.51, 6.59, 27.75], [-6.45, 5.4, 27.32], [-4.58, 0.14, 27.42], [-1.75, 2.51, 44.47], [-1.91, 7.83, 44.28], [-3.01, 1.28, 44.03], [-4.36, 8.12, 44.11], [-0.49, 3.68, 43.76], [-2.94, 1.4, 42.25], [-0.6, 3.58, 41.98], [-3.05, 1.3, 40.47], [-1.95, 7.79, 40.28], [-0.47, 3.72, 40.13], [-4.47, 8.02, 39.9], [-1.75, 2.46, 39.86], [-3.13, 1.17, 38.19], [-0.41, 3.78, 38.16], [-4.41, 8.1, 37.94], [-0.13, 1.28, 37.76], [-1.82, 2.33, 37.55], [-4.3, 0.05, 36.12], [-1.95, 2.23, 35.76], [-4.42, 8.15, 34.33], [-0.51, 3.73, 34.12], [-1.84, 2.38, 33.94], [-0.23, 1.23, 33.72], [-3.12, 1.11, 33.69], [-4.48, 8.0, 32.03], [-1.77, 2.43, 32.01], [-0.17, 1.28, 31.76], [-1.48, 8.13, 31.54], [-3.19, 0.99, 31.44], [-0.08, 1.46, 29.88], [-3.31, 0.86, 29.65], [-0.12, 1.32, 28.1], [-1.95, 2.27, 27.73], [-3.03, 0.83, 27.91], [-1.61, 8.02, 27.53], [-7.38, 2.59, 27.38], [-4.55, 5.24, 44.47], [-4.71, 2.37, 44.28], [-5.82, 4.01, 44.03], [-7.17, 2.66, 44.11], [-3.29, 6.41, 43.76], [-5.74, 4.13, 42.25], [-3.4, 6.31, 41.98], [-5.86, 4.03, 40.47], [-4.76, 2.33, 40.28], [-3.28, 6.45, 40.13], [-7.28, 2.56, 39.9], [-4.55, 5.19, 39.86], [-5.93, 3.91, 38.19], [-3.21, 6.51, 38.16], [-7.21, 2.64, 37.94], [-2.93, 4.01, 37.76], [-4.63, 5.06, 37.55], [-7.1, 2.78, 36.12], [-4.75, 4.96, 35.76], [-7.22, 2.69, 34.33], [-3.31, 6.46, 34.12], [-4.64, 5.11, 33.94], [-3.03, 3.96, 33.72], [-5.92, 3.84, 33.69], [-7.29, 2.55, 31.99], [-4.58, 5.18, 31.96], [-2.95, 4.0, 31.78], [-4.31, 2.67, 31.6], [-5.99, 3.73, 31.42], [-2.67, 3.94, 29.97], [-6.14, 3.71, 29.61], [-2.91, 4.15, 28.2], [-4.0, 5.77, 28.53], [-6.11, 3.72, 27.85], [-4.44, 3.31, 27.47], [-1.65, 5.21, 27.24]], "relaxed_positions_A": [[-8.41, 2.05, 6.73], [-2.1, 2.05, 7.94], [-8.41, 8.16, 9.09], [-8.41, 4.13, 9.09], [-2.1, 6.14, 10.29], [-2.1, 2.05, 10.3], [-4.2, 2.05, 11.5], [-4.2, 6.14, 11.53], [-2.11, 8.19, 12.73], [-2.11, 4.1, 12.73], [0.0, 6.14, 13.94], [0.0, 2.05, 13.94], [-2.1, 2.05, 15.16], [-2.1, 6.14, 15.16], [0.0, 0.0, 16.37], [0.0, 4.1, 16.37], [-2.1, 6.14, 17.58], [-2.1, 2.05, 17.58], [-4.21, 2.05, 18.8], [-4.21, 6.14, 18.8], [-2.1, 0.01, 20.02], [-2.11, 4.09, 20.02], [-0.02, 6.15, 21.24], [-0.0, 2.08, 21.22], [-2.11, 2.05, 22.44], [-2.12, 6.13, 22.45], [-4.21, 0.04, 23.67], [-4.22, 4.05, 23.68], [-2.19, 6.13, 24.82], [-4.29, 6.13, 26.0], [-4.21, 2.05, 6.73], [-6.31, 2.05, 7.94], [-4.2, 8.16, 9.09], [-4.2, 4.13, 9.09], [-6.31, 6.14, 10.29], [-6.31, 2.05, 10.3], [-8.41, 2.05, 11.5], [-8.41, 6.14, 11.53], [-6.31, 8.19, 12.73], [-6.31, 4.1, 12.73], [-4.21, 6.14, 13.94], [-4.21, 2.05, 13.94], [-6.31, 2.05, 15.16], [-6.31, 6.14, 15.16], [-4.21, 0.0, 16.37], [-4.21, 4.1, 16.37], [-6.31, 6.14, 17.58], [-6.31, 2.05, 17.58], [-8.41, 2.05, 18.8], [-8.41, 6.14, 18.8], [-6.32, 0.01, 20.02], [-6.31, 4.09, 20.02], [-4.21, 6.14, 21.22], [-4.21, 2.05, 21.22], [-6.32, 2.05, 22.44], [-6.32, 6.14, 22.41], [-0.02, 0.06, 23.65], [-8.42, 4.08, 23.74], [-6.31, 6.11, 24.77], [-0.02, 6.42, 26.01], [-7.33, 7.94, 44.51], [-7.49, 5.07, 44.31], [-0.18, 6.71, 44.06], [-1.54, 5.36, 44.15], [-6.07, 0.92, 43.8], [-0.11, 6.83, 42.28], [-6.18, 0.82, 42.01], [-0.22, 6.73, 40.5], [-7.53, 5.03, 40.32], [-6.05, 0.96, 40.16], [-1.64, 5.26, 39.93], [-7.33, 7.9, 39.89], [-0.3, 6.61, 38.22], [-5.99, 1.02, 38.19], [-1.58, 5.34, 37.98], [-5.71, 6.71, 37.79], [-7.4, 7.76, 37.58], [-1.47, 5.48, 36.15], [-7.53, 7.66, 35.8], [-1.59, 5.39, 34.36], [-6.09, 0.97, 34.16], [-7.42, 7.81, 33.97], [-5.81, 6.66, 33.76], [-0.29, 6.54, 33.72], [-1.66, 5.27, 32.04], [-7.38, 7.89, 32.03], [-5.78, 6.76, 31.79], [-7.08, 5.39, 31.64], [-0.37, 6.42, 31.37], [-5.8, 7.07, 30.01], [-0.46, 6.24, 29.57], [-5.42, 6.85, 28.26], [-7.49, 7.84, 27.88], [-0.47, 6.56, 27.76], [-6.46, 5.38, 27.4], [-4.57, 0.15, 27.48], [-1.72, 2.48, 44.51], [-1.88, 7.8, 44.31], [-2.99, 1.25, 44.06], [-4.34, 8.09, 44.15], [-0.46, 3.65, 43.8], [-2.92, 1.36, 42.28], [-0.57, 3.55, 42.01], [-3.03, 1.26, 40.5], [-1.93, 7.76, 40.32], [-0.45, 3.69, 40.16], [-4.45, 7.99, 39.93], [-1.72, 2.43, 39.89], [-3.1, 1.14, 38.22], [-0.38, 3.75, 38.19], [-4.38, 8.07, 37.98], [-0.1, 1.25, 37.79], [-1.8, 2.3, 37.58], [-4.28, 0.02, 36.15], [-1.92, 2.2, 35.8], [-4.39, 8.12, 34.36], [-0.49, 3.7, 34.16], [-1.81, 2.35, 33.97], [-0.2, 1.2, 33.76], [-3.09, 1.08, 33.72], [-4.45, 7.98, 32.08], [-1.74, 2.4, 32.05], [-0.14, 1.26, 31.77], [-1.46, 8.1, 31.58], [-3.17, 0.97, 31.47], [-0.05, 1.44, 29.92], [-3.26, 0.83, 29.68], [-0.1, 1.29, 28.13], [-1.93, 2.25, 27.77], [-3.01, 0.8, 27.93], [-1.58, 8.0, 27.58], [-7.35, 2.56, 27.43], [-4.53, 5.21, 44.51], [-4.69, 2.34, 44.31], [-5.79, 3.98, 44.06], [-7.14, 2.63, 44.15], [-3.27, 6.38, 43.8], [-5.72, 4.1, 42.28], [-3.38, 6.28, 42.01], [-5.83, 4.0, 40.5], [-4.73, 2.3, 40.32], [-3.25, 6.42, 40.16], [-7.25, 2.53, 39.93], [-4.53, 5.16, 39.89], [-5.91, 3.88, 38.22], [-3.19, 6.48, 38.19], [-7.19, 2.61, 37.98], [-2.9, 3.98, 37.79], [-4.6, 5.03, 37.58], [-7.08, 2.75, 36.15], [-4.72, 4.93, 35.8], [-7.2, 2.66, 34.36], [-3.29, 6.43, 34.16], [-4.62, 5.08, 33.97], [-3.01, 3.93, 33.76], [-5.9, 3.81, 33.72], [-7.27, 2.52, 32.05], [-4.55, 5.15, 31.99], [-2.92, 3.98, 31.79], [-4.28, 2.65, 31.63], [-5.98, 3.71, 31.45], [-2.62, 3.91, 30.01], [-6.12, 3.66, 29.65], [-2.88, 4.12, 28.23], [-3.97, 5.73, 28.58], [-6.09, 3.7, 27.88], [-4.42, 3.29, 27.51], [-1.63, 5.19, 27.3]], "largest_force_eV_per_A": 0.034}, "run_times": ["structure search with the learned potential PET-MAD and D3 (168 atoms): 532 s on 16 vCPUs (AMD EPYC).", "r²SCAN+rVV10 potentials and edges of a bulk crystal in our DFT code, 2 runs (6 to 12 atoms): 6 s each on 16 vCPUs (AMD EPYC).", "HSE06 band edges of a bulk crystal in our DFT code, 2 runs (6 to 12 atoms): 10 s each on 16 vCPUs (AMD EPYC).", "r²SCAN+rVV10 relaxation of a slab in our DFT code, 3 runs (60 to 168 atoms): 66 to 655 s each on 16 vCPUs (AMD EPYC, Intel Xeon).", "r²SCAN+rVV10 single point of a slab in our DFT code, 3 runs (60 to 168 atoms): 37 to 318 s each on 16 vCPUs (AMD EPYC, Intel Xeon)."]}